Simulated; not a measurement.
{"formula": "Ra4Te3Se", "space_group": "Cmmm", "property": "Bader charges", "method": {"name": "r²SCAN+rVV10, with Bader's analysis of the density", "program": "our DFT code", "known_error": "In our tests on over 100 crystals, our DFT code's and VASP's mean charges of an element differed by 0.01 e in the median, and by about 0.3 e at most, in perchlorates, where our DFT code's match a calculation with all the electrons."}, "notes": ["A Bader charge is not an oxidation state: in a salt it's usually smaller, and in an alloy it also counts how the atoms share the space.", "Our own script averages the atoms' charges, and gives any maximum of the density on a bond between two like atoms of a non-metal or metalloid to those atoms.", "The values leave out spin–orbit coupling.", "The remaining notes are on the crystal's structure and ground state.", "Nearly all the compounds of Ra from which the hull is built are copies of like elements' compounds, so a missing competing phase is likelier than usual.", "The gap in r²SCAN+rVV10 is typically 20 to 30% too narrow, by our tests.", "With spin–orbit coupling a gap in r²SCAN+rVV10 is usually too narrow, so it needn't be nearer the real one than the gap without."], "structure": {"cell": {"a": 10.067, "b": 14.228, "c": 5.028}, "sites": [["Ra", "4g", 0.2404, 0, 0], ["Ra", "4j", 0, 0.2448, 0.5], ["Te", "2c", 0.5, 0, 0.5], ["Te", "4e", 0.25, 0.25, 0], ["Se", "2d", 0, 0, 0.5]], "relaxed_in": "r²SCAN+rVV10", "starting_structure": "a guess, made by putting other elements into another crystal's structure, with its cell estimated from like compounds, by learned potentials and a fit to DFT's volumes"}, "values": {"mean_charges_e": {"Ra": 1.45, "Te": -1.44, "Se": -1.49}, "mean_basin_volumes_Å3": {"Ra": 34.5, "Te": 57.6, "Se": 49.1}}, "ground_state": {"method": "r²SCAN+rVV10", "program": "our DFT code", "energy_above_hull_meV_per_atom": 14, "magnetic_order": "none"}, "run_times": {"this_property": ["Our DFT code, r²SCAN+rVV10 single point with Bader charges (8 atoms, 120 k-points): 66 s on 4 vCPUs (Intel Xeon)."]}}